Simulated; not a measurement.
{"formula": "Mg2Pd2In", "space_group": "Immm", "property": "plasma frequency and Fermi velocity", "method": {"name": "r²SCAN", "program": "The DFT code and BoltzTraP2 26.3.1", "known_error": "In our tests on 28 metals, its plasma frequencies missed the measured ones by 13% in the median and were mostly too high, most of all in the magnets Fe and FeSn, at 1.7 and 2.6 times the measured."}, "notes": ["BoltzTraP2 interpolated the bands from 911 irreducible k-points. The sums over the Fermi surface are at 300 K, without spin–orbit coupling. The plasma frequency is Drude's, unscreened. All electrons are taken to have one mean free path λ, which isn't calculated. Correlations that make electrons heavier are left out."], "values": {"plasma_frequency_eV": 6.38, "rms_fermi_velocity_1e5_m_per_s": 9.3, "resistivity_times_mean_free_path_1e-16_ohm_m2": 12.1, "lowest_plasma_frequency_eV": 4.87, "highest_plasma_frequency_eV": 7.84, "resistivity_times_mean_free_path_along_best_axis_1e-16_ohm_m2": 8.46, "resistivity_times_mean_free_path_along_worst_axis_1e-16_ohm_m2": 18.7}, "structure": {"cell": {"a": 4.378, "b": 5.694, "c": 7.415}, "sites": [["Mg", "4i", 0, 0, 0.306], ["Pd", "4g", 0, 0.2675, 0], ["In", "2b", 0, 0.5, 0.5]], "relaxed_in": "r²SCAN", "starting_structure": "a guess, made by putting other elements into a known structure and scaling its cell"}, "ground_state": {"method": "r²SCAN", "program": "dft", "energy_above_hull_meV_per_atom": 61, "magnetic_order": "none"}, "notes_on_the_results": {"notes": ["The plasma frequency is 7.84 eV along a, 6.08 along c and 4.87 along b, with a root mean square of 6.38. On their own k-mesh, these sums have 0.33 states per eV and atom at the Fermi level.", "The resistivity times λ is 8.46 × 10⁻¹⁶ Ω m² along a, 13.2 along c and 18.7 along b, with a harmonic mean of 12.1.", "The remaining notes are on the crystal's structure and ground state.", "Another structure of this formula, one built by analogy with a form of Ca₂Pd₂In, in space group R-3m, lies 33 meV per atom below the crystal."]}, "run_times": {"this_property": ["r²SCAN single point with band energies, 4 runs (5 atoms, 576 k-points): from 8 s (bands at 136 k-points) to 27 s (bands at 320 k-points) on 4 vCPUs, summing to 58 s.", "r²SCAN single point with band energies (5 atoms, 576 k-points, bands at 911 k-points): 9 s on 16 vCPUs (Intel Xeon).", "BoltzTraP2, band interpolation and Boltzmann transport, 3 runs (5 atoms): from 8 s (4 bands, 381 irreducible k-points) to 12 s (4 bands, 911 irreducible k-points) on 4 vCPUs (AMD EPYC), summing to 29 s.", "Together these used 8.2 vCPU-minutes."]}}